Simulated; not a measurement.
{"what": "One H atom of 25 eV hits bare MgO(100), along the normal, as an ion from a plasma would", "aimed_at": "point 1 of an evenly scattered sequence", "series": "Other records change one of the energy, the projectile, the angle, the aim and the surface.", "method": "Born–Oppenheimer dynamics on r²SCAN forces from plane-wave PAW DFT in VASP, at a cutoff of 400 eV, with the PAW files Mg_pv, O_GW_new and H_GW, the Γ point, Gaussian smearing of 0.08 eV and no dipole correction. Our script moved the atoms by velocity Verlet, with a varying time step. The slab was relaxed in r²SCAN, to forces of 0.03 eV/Å, and starts at rest, with no thermal or zero-point motion. The H arrives as a neutral atom with 25 eV far from the surface, and stands for an ion that has been neutralised on its way in. It starts spin-polarised, and the total spin is free to change. The atoms at the slab's back are on weak springs, with friction and a mass of at least 16 daltons, so that they take up the shock as a deep solid would. Atoms over 4.7 Å to the side of the first contact have a weaker friction, which takes up what would have spread sideways, unless the projectile has touched them or they're off their sites. Spin-polarised states are tried as atoms come loose. They're also tried every 70 steps while a bond is broken. From 24 fs on, up to 32 more trials come every four steps while a recoil of B, C, N, O, S, Se, Mo or W that has been torn from its bonds has no moment, or has come back with a high spin (when a lower one is tried), and up to 20 of them every ten steps while a bond is broken and there's no spin. A torn recoil counts as loose. If a trial's state is lower, and the atom or group that gains the moment is loose, that gets the difference back as motion, having been pulled back by too high a state. Otherwise the difference is lost. Whatever comes clear of the slab is taken out of the cell, and its energy is corrected for the rest of its way by calculating it and the slab apart. The run ends 60 fs after the last atom had 1 eV or was on its way out, or at a limit of time or steps. It goes on for up to 510 fs after the hardest collision while a halogen, or a projectile heavier than He, is driven in and most of the energy is potential, since it may then rebound. If a bond has changed, an atom other than H is over 2 Å from its place, or the slab has gained or lost an atom, it's then relaxed with its back held, which is a sudden quench.", "surface": "The slab was cut from the bulk crystal, with 3 planes, of which the lowest is held. Its back is bare and relaxed. For this impact it was thickened by 6.2 Å of its crystal. The cell is Mg₉₆O₉₆, over 141 Å², and 10.5 Å thick. Here only 32 atoms count as its back, and the rest are free.", "known_errors": "This is one trajectory, and no yield or mean. The first collision changes smoothly with the aim and the energy, but what leaves and what damage stays can change wholly with a shift of a few tenths of an Å, as a real surface's vibrations would bring. The surface is undamaged, where one under a plasma is soon disordered. The electrons stay in their ground state, so an ion's neutralisation energy and any heating of the electrons are left out. Along the part of its path that lies no more than 1 Å outside the slab, Lindhard and Scharff's formula puts the projectile's loss to them at 6.7 eV (27% of its energy), which is only a rough guide for so slow an atom, and ignores the slab's gap, which should lessen it. The usual cells' sizes and frictions were tested with the learned potential NEP89 and a ZBL repulsion, on 780 impacts of Ar at 25 to 75 eV on 13 surfaces, against cells of about 800 to 1,500 atoms, which for the amorphous ones were wider but no deeper. The projectile's fate was the same in 97%, and the energy that it kept differed by a mean 0.4% of the impact's. Where either cell lost an atom off its top, both lost as many in about 70%. The counts of broken bonds differed by 28% of their mean. This sort of impact hasn't been checked against measurements.", "depths": "Depths count down from the host's top, which is the highest atom of its own elements in the slab at rest, outside any loose molecule, and are negative above that. Bonds are judged by distance.", "first_atoms_near_the_line_of_flight_in_r²SCAN": [{"atom": "O", "depth_Å": 0.0, "off_the_line_by_Å": 1.09, "bonded_to": "5 Mg", "its_shortest_bond_Å": 2.08, "Bader_charge_e": -1.73}, {"atom": "Mg", "depth_Å": 0.04, "off_the_line_by_Å": 1.11, "bonded_to": "5 O", "its_shortest_bond_Å": 2.06, "Bader_charge_e": 1.73}, {"atom": "Mg", "depth_Å": 2.1, "off_the_line_by_Å": 1.08, "bonded_to": "6 O", "its_shortest_bond_Å": 2.09, "Bader_charge_e": 1.73}, {"atom": "O", "depth_Å": 2.11, "off_the_line_by_Å": 1.11, "bonded_to": "6 Mg", "its_shortest_bond_Å": 2.06, "Bader_charge_e": -1.73}], "outcome_in_r²SCAN": "The H goes right through the slab, and keeps 20.18 eV (80.7% of its energy). Nothing else leaves within 97 fs. No bond is left broken or new.", "the_trajectory_in_r²SCAN": {"fs": 97, "steps": 264, "its_closest_approaches_Å": {"Mg": 0.8, "O": 0.99}, "what_came_clear": [{"what": "H", "through": "the back", "clear_after_fs": 35, "kinetic_energy_far_away_eV": 20.18, "degrees_from_the_normal": 10, "turned_by_degrees": 10, "cost_of_the_rest_of_its_way_when_taken_out_eV": 0.03}], "greatest_kinetic_energy_of_one_of_the_slab's_atoms_eV": {"Mg": {"in_the_trajectory": 1.8, "from_a_head-on_collision_of_two_free_atoms": 3.82}, "O": {"in_the_trajectory": 0.16, "from_a_head-on_collision_of_two_free_atoms": 5.58}}, "where_the_energy_is_at_the_end_eV": {"the_motion_of_all_that_left": 20.18, "the_motion_of_all_that_stayed": 2.05, "potential_energy": 2.42, "taken_up_by_friction": 0.5, "lost_by_the_total's_error": -0.15}, "some_steps": {"columns": ["fs", "the projectile's depth, Å", "its kinetic energy, eV", "its nearest atom, Å", "the slab's kinetic energy, eV", "the potential energy, eV"], "rows": [[0.1, -3.11, 25.05, "O 3.29", 0.0, -0.05], [1.0, -2.48, 25.13, "O 2.71", 0.0, -0.12], [1.9, -1.85, 25.22, "O 2.15", 0.0, -0.21], [2.9, -1.22, 24.82, "O 1.63", 0.0, 0.18], [3.8, -0.59, 22.41, "O 1.22", 0.01, 2.59], [4.8, 0.03, 20.88, "O 1.00", 0.07, 4.06], [5.8, 0.64, 22.39, "O 1.07", 0.16, 2.46], [6.7, 1.23, 19.2, "Mg 1.12", 0.22, 5.62], [13.2, 3.33, 20.78, "Mg 1.61", 1.57, 2.68], [18.4, 4.56, 6.27, "Mg 0.80", 1.95, 16.9], [20.2, 5.42, 17.93, "O 1.24", 2.88, 4.19], [27.8, 9.65, 17.83, "O 1.48", 1.99, 5.22], [34.1, 13.37, 20.25, "Mg 3.18", 1.71, 3.09], [76.0, null, null, null, 2.62, 2.0]]}}, "the_hardest_collision": {"about": "The step with the greatest force on the projectile, before anything had left. Its potential energy counts from the slab at rest and the projectile far away, and is a single point in each method on r²SCAN's structures.", "fs": 18.4, "depth_Å": 4.56, "nearest_atom": "Mg", "distance_Å": 0.8, "r²SCAN_force_eV_per_Å": 54.3, "the_projectile's_kinetic_energy_eV": 6.27, "potential_energy_eV": {"r²SCAN": 16.9, "r²SCAN+rVV10": 16.82, "PBEsol": 16.17, "RPBE": 16.83, "HSE06": 16.99}, "the_methods'_spread": "0.82 eV, which is 3% of the impact's energy", "potential_energy_in_tests_eV": {"r²SCAN with a cutoff of 600 eV": 16.88}}, "starting_structure": {"about": "36 atoms at and beneath the first contact, relaxed in r²SCAN. All places are in Cartesian Å, with x and y from the aim, and z from the host's top. The line of flight crosses x = y = 0 at z = 2.00.", "cell": [[11.866, 0.0, 0.0], [0.0, 11.866, 0.0], [0.0, 0.0, 24.5]], "r²SCAN_gap_on_these_k-points_eV": 4.3, "atoms": ["O 0.96 0.52 0.00", "O -2.01 0.52 0.00", "O 0.96 -2.45 0.00", "O -2.01 -2.45 0.00", "O 0.96 3.48 0.00", "O 3.92 0.52 0.00", "O -2.01 3.48 0.00", "O 3.92 -2.45 0.00", "Mg -0.54 -0.98 -0.04", "Mg -0.54 1.99 -0.04", "Mg 2.43 -0.98 -0.04", "Mg 2.43 1.99 -0.04", "Mg -3.50 -0.98 -0.04", "Mg -0.54 -3.94 -0.04", "Mg -3.50 1.99 -0.04", "Mg 2.43 -3.94 -0.04", "Mg 0.95 0.51 -2.10", "Mg -2.02 0.51 -2.10", "Mg 0.95 -2.46 -2.10", "Mg -2.02 -2.46 -2.10", "Mg 0.95 3.48 -2.10", "Mg 3.92 0.51 -2.10", "Mg -2.02 3.48 -2.10", "O -0.53 -0.97 -2.11", "O -0.53 2.00 -2.11", "O 2.44 -0.97 -2.11", "O 2.44 2.00 -2.11", "O -3.50 -0.97 -2.11", "O -0.53 -3.94 -2.11", "O -3.50 2.00 -2.11", "O 0.96 0.52 -4.19", "Mg -0.53 -0.97 -4.20", "O -2.01 0.52 -4.19", "Mg -0.53 1.99 -4.20", "Mg 2.43 -0.97 -4.20", "O 0.96 -2.45 -4.19"]}, "run_times": ["r²SCAN relaxation in VASP (192 atoms): 1,976 s on 32 vCPUs (AMD EPYC).", "single points of a free atom or molecule in VASP, in several spin states (r²SCAN), 2 runs (1 atoms): 30 s each on 16 vCPUs (AMD EPYC).", "a leg of a r²SCAN trajectory in VASP, 8 runs (193 atoms): 2,479 to 7,938 s each on 32 vCPUs (AMD EPYC, Intel Xeon).", "single points in VASP (r²SCAN, r²SCAN+rVV10, PBEsol, RPBE), 2 runs (192 to 193 atoms): 692 to 1,407 s each on 32 vCPUs (AMD EPYC).", "single points of a free atom or molecule in VASP, in several spin states (r²SCAN, r²SCAN+rVV10, PBEsol, RPBE) (1 atoms): 65 s on 16 vCPUs (AMD EPYC).", "r²SCAN single point in VASP, with Bader's charges by critic2 (192 atoms): 339 s on 32 vCPUs (AMD EPYC).", "single points in VASP (r²SCAN, HSE06), 2 runs (192 to 193 atoms): 2,002 to 3,240 s each on 32 vCPUs (AMD EPYC, Intel Xeon).", "single points of a free atom or molecule in VASP, in several spin states (r²SCAN, HSE06) (1 atoms): 119 s on 16 vCPUs (AMD EPYC).", "single point in VASP (r²SCAN), 2 runs (192 to 193 atoms): 598 to 1,579 s each on 32 vCPUs (AMD EPYC)."]}